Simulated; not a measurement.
{"material": "Fm-3m TaN(100) on P4/nmm BiOBr(001)", "family": "metals on semiconductors and insulators", "design": {"substrate": "BiOBr", "film": "TaN Fm-3m", "fit": 1}, "method": "One abrupt interface between two stoichiometric slabs in vacuum, at 0 K, with the film strained to the substrate. Indices are on the axes of each space group's standard setting. Each crystal was relaxed beforehand in r²SCAN+rVV10 in VASP. The learned potential PET-MAD ranked its faces and endings, and with D3 chose the arrangement, and but for magnetic metals and some other magnets set the film's thinning and inner displacements and each slab's far face, which DFT holds as they are. r²SCAN+rVV10 in our DFT code (PAW, 480 eV, dipole correction) relaxed up to 6 Å on each side of the interface, and the same atoms of each slab alone, for up to three pairs of endings. The values are those of the pair with the highest work of separation less the cost of its two cuts, which is the potential's less what the bare slabs gain in DFT. Band edges are those of the unstrained bulk crystals in HSE06, plus any spin–orbit shift, lined up by the atoms' potentials in each slab's middle, and followed to the interface along any field there. The spin–orbit shifts of BiOBr are HSE06's own, on that build. They're how far the whole zone's edges move, against the mean potential, when the coupling is turned on.", "check_against_measurements": {"summary": "The barriers were compared with published measurements on 249 pairs, whatever face was measured and with a pair's two barriers related by its measured gap, and were 0.45 eV off for electrons and 0.53 for holes (root mean square), with the largest misses on wide gaps. Their differences between two substrates under one metal beat predicting none, though for electrons only narrowly without the gaps of over 5 eV, but those between two metals on one substrate didn't: they were 0.44 eV off against 0.38, though 70% of those measured at 0.2 eV or more had the right sign. The works were compared with those of 62 pairs, mostly from liquid drops on ceramics or glass and then raised by 28% (the median by which the solid metals' calculated surface energies exceed their liquids' measured surface tensions), and were 0.76 J/m² too high on average, most of all on nitrides, SiC and diamond, and their differences were worse than predicting none (1.04 against 0.54 J/m²). The dipole is unchecked. Where two metals' barriers were calculated to differ by 0.65 eV or more, the measured difference was typically a third of that, so a ranking of metals is the calculation's, and may not hold in real contacts. The 25 electron barriers that were calculated at 0.6 eV or less, with 1.5 eV or more for holes, were 0.5 eV too low on average. About a fifth of the library was added after this comparison: most of its magnets, ordered alloys and semimetals, every crystal of over 24 atoms, and those with Pr, Nd or a noble gas. Eleven electron barriers with those metals, seven of them Cr's, were then 0.77 eV off, or 0.43 without Cr on BN, which was 2.2 eV too low. Three more were stopped unfinished.", "properties": {"electron barrier": {"bar": "missed, with an error in a change of substrate of 0.63 eV, against a bar of 0.40 and 1.31 for predicting no change", "least_change_taken_as_resolved": "0.65 eV"}, "hole barrier": {"bar": "missed, with an error in a change of substrate of 0.80 eV, against a bar of 0.40 and 1.71 for predicting no change", "least_change_taken_as_resolved": "0.8 eV"}}, "failed": {"a barrier's change between two metals on one substrate": "an error of 0.44 eV, against a bar of 0.40 and 0.38 for predicting no change", "work of separation": "an error in a change of 1.04 J/m², against a bar of 0.45 and 0.54 for predicting no change"}}, "known_limit": "Against measurements of liquid metals on crystals with a gap, this method's works of separation did worse than predicting no change. They are those of ideal, clean faces, and can be many times the measured ones, above all on diamond, SiC and nitrides.", "warnings": ["Nothing tests how far the two crystals would react in time, or whether this interface could be grown. Other faces, endings or oxygen contents can give very different values."], "caution": "Some of these results are doubtful; see the notes after them.", "substrate": {"formula": "BiOBr", "space_group": "P4/nmm", "lattice_lengths_A": [3.926, 3.926, 8.146], "face": "(001)", "cells_in_the_ending": 1, "outer_planes_before_relaxing": "Br, Bi at 1.5 Å, O₂ at 2.8 Å", "on_the_relaxed_bare_face": "each element's outermost atom lies at a depth of 0.0 Å for Br, 1.6 Å for Bi and 2.8 Å for O", "hse06_gap_eV": 2.68, "r2scan_rvv10_gap_without_spin_orbit_coupling_eV": 2.52, "spin_orbit_coupling_included": true, "bare_ionisation_energy_eV": 7.82, "bare_electron_affinity_eV": 5.14}, "film": {"formula": "TaN", "space_group": "Fm-3m", "lattice_lengths_A": [4.389, 4.389, 4.389], "face": "(100)", "cells_in_the_ending": 1, "outer_planes_before_relaxing": "TaN, TaN at 2.2 Å", "on_the_relaxed_bare_face": "each element's outermost atom lies at a depth of 0.0 Å for N and 0.4 Å for Ta", "note": "The lattice lengths are the unstrained crystal's, and the bare levels the strained film's.", "bare_work_function_eV": 3.1}, "fit": "8 cells of TaN(100) on 5 of BiOBr(001), with [010] along [120], in 77.1 Å² and 186 atoms; the film is strained by +0.0% and +0.0% in the plane and +0.3% along its normal", "values": {"electron_barrier_eV": null, "hole_barrier_eV": null, "work_of_separation_J_per_m2": 0.58, "shortest_distance_across_A": 2.98, "interface_dipole_eV": null}, "standard_errors": {"electron_barrier_eV": null, "hole_barrier_eV": null, "interface_dipole_eV": null}, "definitions": {"electron_barrier_eV": "The substrate's conduction edge less the Fermi level.", "hole_barrier_eV": "The Fermi level less the substrate's valence edge.", "work_of_separation_J_per_m2": "The energy to part the interface into two relaxed slabs, with the film still strained.", "shortest_distance_across_A": "The shortest distance between an atom of the substrate and one of the film.", "interface_dipole_eV": "How far joining raises the film's levels against the substrate's, from where a common vacuum level puts them.", "standard_errors": "Rough allowances for tied endings, a field in a slab, charge in r²SCAN's bands or a semimetal's gap on the k-mesh. They aren't statistical, and leave out the method's own error."}, "search": ["the learned potential PET-MAD, with D3's dispersion, relaxed 32 placings, and has a work of separation of 0.72 J/m² for this one", "BiOBr ends, before relaxing and in one cell of its face, in Br, Bi at 1.5 Å, O₂ at 2.8 Å", "TaN ends, before relaxing and in one cell of its face, in TaN, TaN at 2.2 Å"], "other_endings": [], "bonding": "shortest distance across 2.98 Å (N–Br, the film's atom first); contacts within 1.17 times their covalent radii and 0.7 Å of both atoms' shortest: Ta–Br 5.2 per nm² at 3.01–3.09 Å", "structure": {"cell_A": [[3.926, 7.851, 0.0], [-7.851, 3.926, 0.0], [0.0, 0.0, 50.4]], "symbols": "Br Bi O O Bi Br Br Bi O O Bi Br Br Bi O O Bi Br Br Bi O O Bi Br Br Bi O O Bi Br Br Bi O O Bi Br Br Bi O O Bi Br Br Bi O O Bi Br Br Bi O O Bi Br Br Bi O O Bi Br Br Bi O O Bi Br Br Bi O O Bi Br Br Bi O O Bi Br Br Bi O O Bi Br Br Bi O O Bi Br Ta N Ta N Ta N Ta N Ta N Ta N Ta N Ta N Ta N Ta N Ta N Ta N Ta N Ta N Ta N Ta N Ta N Ta N Ta N Ta N Ta N Ta N Ta N Ta N Ta N Ta N Ta N Ta N Ta N Ta N Ta N Ta N Ta N Ta N Ta N Ta N Ta N Ta N Ta N Ta N Ta N Ta N Ta N Ta N Ta N Ta N Ta N Ta N", "substrate_atoms": 90, "positions_from_the_learned_potential_A": [[-1.97, 3.93, 7.12], [-3.93, 5.89, 8.72], [-3.93, 3.93, 9.96], [-1.97, 5.89, 9.96], [-1.97, 3.93, 11.2], [-3.93, 5.89, 12.74], [-1.96, 3.93, 15.3], [-3.93, 5.89, 16.84], [-3.93, 3.93, 18.09], [-1.96, 5.89, 18.09], [-1.96, 3.93, 19.34], [-3.93, 5.89, 20.89], [-1.96, 3.93, 23.44], [-3.93, 5.89, 24.89], [-3.92, 3.94, 26.19], [-1.97, 5.89, 26.17], [-1.96, 3.94, 27.35], [-4.13, 5.92, 29.16], [-1.97, 7.86, 7.12], [-3.93, 9.81, 8.72], [-3.93, 7.85, 9.96], [-1.97, 9.82, 9.96], [-1.97, 7.85, 11.2], [-3.93, 9.81, 12.74], [-1.96, 7.85, 15.3], [-3.93, 9.81, 16.84], [-3.93, 7.85, 18.09], [-1.96, 9.81, 18.09], [-1.96, 7.85, 19.34], [-3.93, 9.81, 20.89], [-1.96, 7.85, 23.44], [-3.92, 9.82, 24.89], [-3.92, 7.85, 26.2], [-1.95, 9.81, 26.19], [-1.95, 7.85, 27.35], [-3.72, 9.76, 29.16], [-5.89, 3.93, 7.12], [-0.01, 1.96, 8.72], [-0.0, 0.0, 9.96], [-5.89, 5.89, 9.96], [-5.89, 3.93, 11.2], [0.0, 1.96, 12.74], [-5.89, 3.93, 15.3], [0.0, 1.96, 16.84], [0.0, 0.0, 18.09], [-5.89, 5.89, 18.09], [-5.89, 3.93, 19.34], [0.0, 1.96, 20.89], [-5.89, 3.93, 23.44], [0.0, 1.97, 24.89], [3.92, 7.84, 26.19], [-5.9, 5.9, 26.19], [-5.89, 3.93, 27.38], [-0.05, 1.74, 29.17], [1.96, 3.93, 7.12], [-0.01, 5.89, 8.72], [-0.0, 3.93, 9.96], [1.96, 5.89, 9.96], [1.96, 3.93, 11.2], [0.0, 5.89, 12.74], [-5.89, 7.85, 15.3], [0.0, 5.89, 16.84], [0.0, 3.93, 18.09], [1.96, 5.89, 18.09], [-5.89, 7.85, 19.34], [0.0, 5.89, 20.89], [-5.89, 7.85, 23.44], [-0.0, 5.89, 24.88], [-0.0, 3.92, 26.18], [1.98, 5.88, 26.17], [1.96, 3.93, 27.35], [0.01, 5.9, 28.92], [1.96, 7.86, 7.12], [-0.01, 9.81, 8.72], [-0.0, 7.85, 9.96], [-1.97, 1.96, 9.96], [1.96, 7.85, 11.2], [-3.93, 1.96, 12.74], [1.96, 7.85, 15.3], [-3.93, 1.96, 16.84], [0.0, 7.85, 18.09], [-1.96, 1.96, 18.09], [1.96, 7.85, 19.34], [-3.93, 1.96, 20.89], [1.96, 7.85, 23.44], [-3.93, 1.97, 24.89], [0.0, 7.86, 26.17], [-1.96, 1.97, 26.21], [1.96, 7.85, 27.35], [-3.88, 2.17, 29.16], [-1.02, 8.77, 42.92], [-2.98, 9.75, 43.28], [-2.95, 9.77, 40.99], [-0.98, 8.8, 40.74], [-1.04, 8.78, 38.53], [-3.01, 9.76, 38.74], [-2.86, 9.75, 36.53], [-0.89, 8.75, 36.27], [-0.92, 8.77, 34.07], [-2.86, 9.73, 34.28], [-3.04, 9.8, 32.04], [-1.06, 8.75, 31.84], [-2.98, 4.84, 42.92], [-4.94, 5.83, 43.28], [-4.91, 5.85, 40.99], [-2.95, 4.87, 40.74], [-3.0, 4.85, 38.53], [-4.98, 5.83, 38.74], [-4.83, 5.81, 36.53], [-2.85, 4.82, 36.27], [-2.9, 4.82, 34.07], [-4.84, 5.8, 34.28], [-4.79, 5.83, 32.04], [-2.9, 4.79, 31.84], [-0.04, 5.82, 42.92], [-2.0, 6.81, 43.28], [-1.96, 6.83, 40.99], [-0.0, 5.85, 40.74], [-0.06, 5.83, 38.53], [-2.03, 6.81, 38.74], [-2.08, 6.88, 36.54], [-0.13, 5.91, 36.29], [-0.1, 5.89, 34.11], [-2.08, 6.89, 34.32], [-1.97, 6.84, 32.14], [-0.02, 5.85, 31.9], [2.91, 6.81, 42.92], [0.95, 7.79, 43.28], [0.98, 7.81, 40.99], [2.94, 6.83, 40.74], [2.88, 6.81, 38.53], [0.91, 7.79, 38.74], [1.06, 7.78, 36.54], [3.04, 6.79, 36.27], [3.02, 6.8, 34.06], [1.07, 7.77, 34.32], [0.98, 7.78, 32.14], [2.91, 6.9, 31.84], [-2.0, 1.9, 42.92], [-3.96, 2.88, 43.28], [-3.93, 2.9, 40.99], [-1.97, 1.93, 40.74], [-2.02, 1.91, 38.53], [-3.99, 2.89, 38.74], [-4.04, 2.96, 36.53], [-2.09, 1.99, 36.27], [-2.06, 1.97, 34.07], [-4.04, 2.97, 34.28], [-3.96, 2.8, 32.04], [-1.98, 1.92, 31.85], [0.94, 2.88, 42.92], [-1.02, 3.86, 43.28], [-0.98, 3.89, 40.99], [0.98, 2.91, 40.74], [0.92, 2.89, 38.53], [-1.05, 3.87, 38.74], [-0.9, 3.84, 36.54], [1.08, 2.86, 36.27], [1.05, 2.85, 34.05], [-0.9, 3.84, 34.32], [-0.96, 3.89, 32.14], [1.06, 2.94, 31.83], [-3.96, 7.79, 42.92], [1.93, 4.84, 43.28], [1.96, 4.87, 40.99], [-3.93, 7.81, 40.74], [-3.98, 7.8, 38.53], [1.89, 4.85, 38.74], [1.86, 4.93, 36.54], [-4.05, 7.88, 36.27], [-4.02, 7.85, 34.07], [1.85, 4.92, 34.32], [1.92, 4.88, 32.14], [-3.94, 7.83, 31.85], [-5.93, 3.86, 42.92], [-0.04, 0.92, 43.28], [-0.0, 0.94, 40.99], [-5.89, 3.89, 40.74], [-5.95, 3.87, 38.53], [-0.07, 0.92, 38.74], [-0.1, 1.0, 36.53], [-6.01, 3.95, 36.25], [-5.99, 3.92, 34.01], [-0.12, 0.99, 34.28], [0.01, 1.07, 32.04], [-5.89, 3.9, 31.79]], "relaxed_positions_A": [[-1.97, 3.93, 7.12], [-3.93, 5.89, 8.72], [-3.93, 3.93, 9.96], [-1.97, 5.89, 9.96], [-1.97, 3.93, 11.2], [-3.93, 5.89, 12.74], [-1.96, 3.93, 15.3], [-3.93, 5.89, 16.84], [-3.93, 3.93, 18.09], [-1.96, 5.89, 18.09], [-1.96, 3.93, 19.34], [-3.93, 5.89, 20.89], [-1.96, 3.93, 23.44], [-3.93, 5.89, 24.96], [-3.92, 3.94, 26.22], [-1.98, 5.9, 26.21], [-1.97, 3.93, 27.41], [-4.11, 5.93, 29.14], [-1.97, 7.86, 7.12], [-3.93, 9.81, 8.72], [-3.93, 7.85, 9.96], [-1.97, 9.82, 9.96], [-1.97, 7.85, 11.2], [-3.93, 9.81, 12.74], [-1.96, 7.85, 15.3], [-3.93, 9.81, 16.84], [-3.93, 7.85, 18.09], [-1.96, 9.81, 18.09], [-1.96, 7.85, 19.34], [-3.93, 9.81, 20.89], [-1.96, 7.85, 23.44], [-3.92, 9.81, 24.96], [-3.93, 7.85, 26.24], [-1.94, 9.81, 26.22], [-1.95, 7.85, 27.41], [-3.74, 9.77, 29.16], [-5.89, 3.93, 7.12], [-0.01, 1.96, 8.72], [-0.0, 0.0, 9.96], [-5.89, 5.89, 9.96], [-5.89, 3.93, 11.2], [0.0, 1.96, 12.74], [-5.89, 3.93, 15.3], [0.0, 1.96, 16.84], [0.0, 0.0, 18.09], [-5.89, 5.89, 18.09], [-5.89, 3.93, 19.34], [0.0, 1.96, 20.89], [-5.89, 3.93, 23.44], [-0.0, 1.96, 24.96], [3.92, 7.82, 26.23], [-5.91, 5.89, 26.22], [-5.89, 3.93, 27.44], [-0.03, 1.79, 29.11], [1.96, 3.93, 7.12], [-0.01, 5.89, 8.72], [-0.0, 3.93, 9.96], [1.96, 5.89, 9.96], [1.96, 3.93, 11.2], [0.0, 5.89, 12.74], [-5.89, 7.85, 15.3], [0.0, 5.89, 16.84], [0.0, 3.93, 18.09], [1.96, 5.89, 18.09], [-5.89, 7.85, 19.34], [0.0, 5.89, 20.89], [-5.89, 7.85, 23.44], [0.0, 5.89, 24.96], [-0.01, 3.91, 26.21], [1.98, 5.88, 26.22], [1.95, 3.92, 27.41], [-0.03, 5.9, 28.96], [1.96, 7.86, 7.12], [-0.01, 9.81, 8.72], [-0.0, 7.85, 9.96], [-1.97, 1.96, 9.96], [1.96, 7.85, 11.2], [-3.93, 1.96, 12.74], [1.96, 7.85, 15.3], [-3.93, 1.96, 16.84], [0.0, 7.85, 18.09], [-1.96, 1.96, 18.09], [1.96, 7.85, 19.34], [-3.93, 1.96, 20.89], [1.96, 7.85, 23.44], [-3.93, 1.96, 24.96], [0.0, 7.86, 26.21], [-1.96, 1.96, 26.24], [1.97, 7.84, 27.41], [-3.87, 2.13, 29.15], [-1.15, 8.73, 42.92], [-3.11, 9.71, 43.28], [-3.07, 9.74, 40.99], [-1.11, 8.76, 40.74], [-1.17, 8.74, 38.53], [-3.14, 9.72, 38.73], [-2.83, 9.78, 36.56], [-0.87, 8.82, 36.3], [-0.88, 8.8, 34.09], [-2.84, 9.76, 34.27], [-3.01, 9.87, 32.08], [-1.01, 8.81, 31.86], [-3.11, 4.81, 42.92], [-5.07, 5.79, 43.28], [-5.04, 5.81, 40.99], [-3.08, 4.83, 40.74], [-3.13, 4.81, 38.53], [-5.1, 5.79, 38.73], [-4.8, 5.84, 36.55], [-2.83, 4.89, 36.3], [-2.85, 4.86, 34.1], [-4.82, 5.84, 34.27], [-4.86, 5.86, 32.09], [-2.91, 4.88, 31.86], [-0.17, 5.79, 42.92], [-2.13, 6.77, 43.28], [-2.09, 6.79, 40.99], [-0.13, 5.82, 40.74], [-0.19, 5.8, 38.53], [-2.16, 6.78, 38.73], [-1.96, 6.92, 36.54], [-0.01, 5.89, 36.34], [-0.12, 5.91, 34.14], [-2.06, 6.93, 34.3], [-1.87, 6.85, 32.19], [0.08, 5.86, 31.94], [2.78, 6.77, 42.92], [0.82, 7.75, 43.28], [0.85, 7.78, 40.99], [2.81, 6.8, 40.74], [2.76, 6.78, 38.53], [0.78, 7.76, 38.73], [1.1, 7.81, 36.56], [3.06, 6.85, 36.28], [3.05, 6.8, 34.08], [1.08, 7.78, 34.3], [1.01, 7.85, 32.18], [2.92, 6.91, 31.84], [-2.13, 1.86, 42.92], [-4.09, 2.84, 43.28], [-4.06, 2.87, 40.99], [-2.09, 1.89, 40.74], [-2.15, 1.87, 38.53], [-4.12, 2.85, 38.73], [-3.93, 2.99, 36.54], [-1.97, 1.97, 36.31], [-2.06, 1.98, 34.08], [-4.0, 2.99, 34.29], [-3.88, 2.84, 32.11], [-1.9, 1.94, 31.84], [0.82, 2.84, 42.92], [-1.15, 3.83, 43.28], [-1.11, 3.85, 40.99], [0.85, 2.87, 40.74], [0.79, 2.85, 38.53], [-1.18, 3.83, 38.73], [-0.86, 3.86, 36.56], [1.09, 2.92, 36.28], [1.07, 2.87, 34.07], [-0.89, 3.86, 34.31], [-0.98, 3.93, 32.18], [1.02, 2.99, 31.8], [-4.09, 7.75, 42.92], [1.8, 4.81, 43.28], [1.83, 4.83, 40.99], [-4.06, 7.78, 40.74], [-4.11, 7.76, 38.53], [1.77, 4.81, 38.73], [1.97, 4.96, 36.54], [-3.93, 7.87, 36.31], [-4.03, 7.9, 34.09], [1.86, 4.94, 34.31], [2.03, 4.86, 32.18], [-3.85, 7.83, 31.89], [-6.05, 3.82, 42.92], [-0.16, 0.88, 43.28], [-0.13, 0.9, 40.99], [-6.02, 3.85, 40.74], [-6.08, 3.83, 38.53], [-0.2, 0.89, 38.73], [0.02, 1.02, 36.54], [-5.89, 3.94, 36.28], [-5.97, 3.95, 34.02], [-0.07, 0.99, 34.28], [0.09, 1.04, 32.1], [-5.83, 3.9, 31.76]], "largest_force_eV_per_A": 0.065}, "notes_on_the_results": {"warnings": ["The Fermi level has reached r²SCAN's own conduction band, whose carriers hold it back, so the barriers are less sure. The edges are read just behind the relaxed atoms.", "The comparison with measurements had no search of the whole zone, and took every spin–orbit shift from r²SCAN, so it doesn't test how the edges of BiOBr are found here."], "why_null": "Values of electron_barrier_eV, hole_barrier_eV and interface_dipole_eV that aren't known to be sound are left out."}, "run_times": ["structure search with the learned potential PET-MAD and D3 (186 atoms): 420 s on 16 vCPUs (AMD EPYC).", "r²SCAN+rVV10 potentials and edges of a bulk crystal in our DFT code (6 atoms): 6 s on 16 vCPUs (AMD EPYC).", "HSE06 band edges of a bulk crystal in our DFT code (6 atoms): 8 s on 16 vCPUs (AMD EPYC).", "r²SCAN+rVV10 relaxation of a slab in our DFT code, 3 runs (90 to 186 atoms): 45 to 1,169 s each on 16 vCPUs (AMD EPYC, Intel Xeon).", "r²SCAN+rVV10 single point of a slab in our DFT code (186 atoms): 346 s on 60 vCPUs (AMD EPYC).", "r²SCAN+rVV10 single point of a slab in our DFT code, 2 runs (90 to 96 atoms): 114 to 200 s each on 16 vCPUs (AMD EPYC, Intel Xeon).", "HSE06 band edges of BiOBr, at listed points and over the zone, in our DFT code (6 atoms): 13 s on 16 vCPUs (AMD EPYC).", "HSE06 band edges of BiOBr over the zone, without and with spin–orbit coupling, each started from r²SCAN, in our DFT code (6 atoms): 175 s on 16 vCPUs (Intel Xeon)."]}